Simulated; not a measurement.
{"material": "P6₃/mmc TaS₂(0001) on P4/ncc Sr₃SiO₅(101)", "family": "metals on semiconductors and insulators", "design": {"substrate": "Sr3SiO5", "film": "TaS2", "fit": 1}, "method": "One abrupt interface between two stoichiometric slabs in vacuum, at 0 K, with the film strained to the substrate. Indices are on the axes of each space group's standard setting. Each crystal was relaxed beforehand in r²SCAN+rVV10 in VASP. The learned potential PET-MAD ranked its faces and endings, and with D3 chose the arrangement, and but for magnetic metals and some other magnets set the film's thinning and inner displacements and each slab's far face, which DFT holds as they are. r²SCAN+rVV10 in our DFT code (PAW, 480 eV, dipole correction) relaxed up to 6 Å on each side of the interface, and the same atoms of each slab alone, for up to three pairs of endings. The values are those of the pair with the highest work of separation less the cost of its two cuts, which is the potential's less what the bare slabs gain in DFT. Band edges are those of the unstrained bulk crystals in HSE06, plus any spin–orbit shift from r²SCAN in VASP, lined up by the atoms' potentials in each slab's middle, and followed to the interface along any field there.", "check_against_measurements": {"summary": "The barriers were compared with published measurements on 249 pairs, whatever face was measured and with a pair's two barriers related by its measured gap, and were 0.45 eV off for electrons and 0.53 for holes (root mean square), with the largest misses on wide gaps. Their differences between two substrates under one metal beat predicting none, though for electrons only narrowly without the gaps of over 5 eV, but those between two metals on one substrate didn't: they were 0.44 eV off against 0.38, though 70% of those measured at 0.2 eV or more had the right sign. The works were compared with those of 62 pairs, mostly from liquid drops on ceramics or glass and then raised by 28% (the median by which the solid metals' calculated surface energies exceed their liquids' measured surface tensions), and were 0.76 J/m² too high on average, most of all on nitrides, SiC and diamond, and their differences were worse than predicting none (1.04 against 0.54 J/m²). The dipole is unchecked. Where two metals' barriers were calculated to differ by 0.65 eV or more, the measured difference was typically a third of that, so a ranking of metals is the calculation's, and may not hold in real contacts. The 25 electron barriers that were calculated at 0.6 eV or less, with 1.5 eV or more for holes, were 0.5 eV too low on average. About a fifth of the library was added after this comparison: most of its magnets, ordered alloys and semimetals, every crystal of over 24 atoms, and those with Pr, Nd or a noble gas. Eleven electron barriers with those metals, seven of them Cr's, were then 0.77 eV off, or 0.43 without Cr on BN, which was 2.2 eV too low. Three more were stopped unfinished.", "properties": {"electron barrier": {"bar": "missed, with an error in a change of substrate of 0.63 eV, against a bar of 0.40 and 1.31 for predicting no change", "least_change_taken_as_resolved": "0.65 eV"}, "hole barrier": {"bar": "missed, with an error in a change of substrate of 0.80 eV, against a bar of 0.40 and 1.71 for predicting no change", "least_change_taken_as_resolved": "0.8 eV"}}, "failed": {"a barrier's change between two metals on one substrate": "an error of 0.44 eV, against a bar of 0.40 and 0.38 for predicting no change", "work of separation": "an error in a change of 1.04 J/m², against a bar of 0.45 and 0.54 for predicting no change"}}, "known_limit": "Against measurements of liquid metals on crystals with a gap, this method's works of separation did worse than predicting no change. They are those of ideal, clean faces, and can be many times the measured ones, above all on diamond, SiC and nitrides.", "warnings": ["Only those faces of Sr₃SiO₅ that have small cells were tried, so it may have one of lower energy.", "Nothing tests how far the two crystals would react in time, or whether this interface could be grown. Other faces, endings or oxygen contents can give very different values."], "caution": "Some of these results are doubtful; see the notes after them.", "substrate": {"formula": "Sr3SiO5", "space_group": "P4/ncc", "lattice_lengths_A": [6.902, 6.902, 10.787], "face": "(101)", "cells_in_the_ending": 1, "outer_planes_before_relaxing": "O₃, Sr₂O at 1.1 Å, Sr₂Si₂O₂ at 1.4 Å, Sr₂O at 1.8 Å (the cut goes through a plane of O₄, and leaves it partly filled, with O₃)", "on_the_relaxed_bare_face": "each element's outermost atom lies at a depth of 0.0 Å for O, 0.5 Å for Sr and 1.0 Å for Si", "hse06_gap_eV": 5.61, "r2scan_rvv10_gap_without_spin_orbit_coupling_eV": 4.64, "spin_orbit_coupling_included": true, "bare_ionisation_energy_eV": 5.8, "bare_electron_affinity_eV": 0.19}, "film": {"formula": "TaS2", "space_group": "P6_3/mmc", "lattice_lengths_A": [3.322, 3.322, 12.152], "face": "(0001)", "cells_in_the_ending": 1, "outer_planes_before_relaxing": "S, Ta at 1.6 Å", "on_the_relaxed_bare_face": "each element's outermost atom lies at a depth of 0.0 Å for S and 1.6 Å for Ta", "note": "The lattice lengths are the unstrained crystal's, and the bare levels the strained film's.", "bare_work_function_eV": 6.08}, "fit": "19 cells of TaS₂(0001) on 2 of Sr₃SiO₅(101), with [8-1-70] along [010], in 176.8 Å² and 366 atoms; the film is strained by +2.1% and −4.7% in the plane and +1.2% along its normal", "values": {"electron_barrier_eV": 3.92, "hole_barrier_eV": 1.7, "work_of_separation_J_per_m2": 0.91, "shortest_distance_across_A": 1.57, "interface_dipole_eV": 1.97}, "standard_errors": {"work_of_separation_J_per_m2": 0.03, "electron_barrier_eV": 0.06, "hole_barrier_eV": 0.06, "interface_dipole_eV": 0.04}, "definitions": {"electron_barrier_eV": "The substrate's conduction edge less the Fermi level.", "hole_barrier_eV": "The Fermi level less the substrate's valence edge.", "work_of_separation_J_per_m2": "The energy to part the interface into two relaxed slabs, with the film still strained.", "shortest_distance_across_A": "The shortest distance between an atom of the substrate and one of the film.", "interface_dipole_eV": "How far joining raises the film's levels against the substrate's, from where a common vacuum level puts them.", "standard_errors": "Rough allowances for tied endings, a field in a slab, charge in r²SCAN's bands or a semimetal's gap on the k-mesh. They aren't statistical, and leave out the method's own error."}, "search": ["the learned potential PET-MAD, with D3's dispersion, relaxed 64 placings of 2 pairs of endings, and has a work of separation of 1.05 J/m² for this one", "Sr₃SiO₅ ends, before relaxing and in one cell of its face, in O₃, Sr₂O at 1.1 Å, Sr₂Si₂O₂ at 1.4 Å, Sr₂O at 1.8 Å (the cut goes through a plane of O₄, and leaves it partly filled, with O₃)", "TaS₂ ends, before relaxing and in one cell of its face, in S, Ta at 1.6 Å"], "other_endings": ["in the same DFT with Sr₃SiO₅ ending in O₂, O at 0.5 Å, Sr₂O at 1.2 Å, Sr₂Si₂O₂ at 1.6 Å (the cut goes through a plane of O₄, and leaves it partly filled, with O₂), which ranks 0.01 J/m² behind: electron barrier 3.79 eV, hole barrier 1.82 eV, dipole +2.05 eV and work of separation 0.97 J/m², with a bare ionisation energy of 5.85 eV for Sr₃SiO₅ and S–O nearest across (its joined cell's furthest atom, of O, moved 1.10 Å)", "another pair of endings ties with the first, in this ranking or in the potential's alone, so its values could have come first"], "bonding": "shortest distance across 1.57 Å (S–O, the film's atom first); contacts within 1.17 times their covalent radii and 0.7 Å of both atoms' shortest: S–O 1.1 per nm² at 1.57–1.58 Å, S–Sr 6.2 per nm² at 2.91–3.29 Å", "structure": {"cell_A": [[-13.805, 0.0, 0.0], [-6.902, -12.807, 0.0], [0.0, 0.0, 44.8]], "symbols": "O O O Sr Sr O O Sr Si Si Sr O O Sr Sr O O O O O O Sr Sr O O Sr Si Si Sr O O Sr Sr O O O O O O Sr Sr O O Sr Si Si Sr O O Sr Sr O O O O O O Sr Sr O O Sr Si Si Sr O O Sr Sr O O O O O O Sr Sr O O Sr Si Si Sr O O Sr Sr O O O O O O Sr Sr O O Sr Si Si Sr O O Sr Sr O O O O O O Sr Sr O O Sr Si Si Sr O O Sr Sr O O O O O O Sr Sr O O Sr Si Si Sr O O Sr Sr O O O O O O Sr Sr O O Sr Si Si Sr O O Sr Sr O O O O O O Sr Sr O O Sr Si Si Sr O O Sr Sr O O O O O O Sr Sr O O Sr Si Si Sr O O Sr Sr O O O O O O Sr Sr O O Sr Si Si Sr O O Sr Sr O O O O O O Sr Sr O O Sr Si Si Sr O O Sr Sr O O O O O O Sr Sr O O Sr Si Si Sr O O Sr Sr O O O S Ta S S Ta S S Ta S S Ta S S Ta S S Ta S S Ta S S Ta S S Ta S S Ta S S Ta S S Ta S S Ta S S Ta S S Ta S S Ta S S Ta S S Ta S S Ta S S Ta S S Ta S S Ta S S Ta S S Ta S S Ta S S Ta S S Ta S S Ta S S Ta S S Ta S S Ta S S Ta S S Ta S S Ta S S Ta S S Ta S S Ta S S Ta S", "substrate_atoms": 252, "positions_from_the_learned_potential_A": [[-8.89, -5.43, 7.15], [-13.77, -2.6, 7.06], [-12.37, -10.86, 7.25], [-12.56, -8.3, 7.79], [-8.93, -1.84, 7.55], [-7.77, -12.39, 7.84], [-11.41, -6.13, 7.81], [-10.07, -11.11, 8.26], [-13.73, -11.08, 8.13], [-10.2, -5.01, 8.02], [-13.54, -4.65, 7.92], [-7.77, -9.72, 8.05], [-10.77, -3.48, 8.03], [-12.47, -1.18, 8.22], [-8.97, -7.59, 8.53], [-9.69, -5.34, 9.56], [-10.37, -0.41, 9.23], [-13.21, -11.32, 9.67], [-10.99, -8.98, 9.47], [-13.8, -7.27, 9.58], [-8.15, -2.52, 9.86], [-11.66, -6.34, 10.59], [-1.26, -0.02, 10.58], [-13.07, -4.28, 10.53], [-9.34, -10.59, 10.8], [-10.44, -2.97, 10.75], [-10.35, -9.31, 10.96], [-13.87, -2.9, 10.91], [-13.86, -9.37, 11.06], [-12.82, -1.64, 10.88], [-9.55, -7.95, 11.36], [-11.67, -12.31, 11.32], [-8.2, -5.8, 11.36], [-11.43, -9.75, 12.11], [-10.35, -4.93, 12.26], [-7.63, -3.16, 12.4], [-9.63, -0.78, 12.43], [-13.8, -11.81, 12.57], [-12.73, -6.99, 12.72], [-12.53, -4.48, 13.49], [-9.07, -10.88, 13.49], [-7.63, -8.86, 13.5], [-11.43, -2.27, 13.79], [-10.35, -7.38, 13.83], [-13.8, -7.44, 13.87], [-10.35, -1.04, 13.87], [-13.8, -1.1, 13.91], [-7.98, -6.21, 13.94], [-11.08, -12.43, 14.24], [-12.53, -10.4, 14.24], [-9.07, -4.0, 14.24], [-9.28, -1.48, 15.01], [-10.35, -9.47, 15.17], [-13.08, -7.7, 15.31], [-11.08, -5.32, 15.33], [-13.8, -3.55, 15.47], [-7.98, -11.54, 15.63], [-11.63, -2.62, 16.4], [-8.18, -9.02, 16.4], [-13.08, -0.6, 16.4], [-9.28, -6.81, 16.7], [-10.35, -11.92, 16.73], [-10.35, -5.58, 16.77], [-13.8, -11.98, 16.77], [-13.8, -5.64, 16.82], [-12.73, -10.76, 16.85], [-9.63, -4.16, 17.15], [-11.63, -8.54, 17.15], [-8.18, -2.14, 17.15], [-11.43, -6.03, 17.92], [-10.35, -1.21, 18.08], [-7.63, -12.24, 18.22], [-9.63, -9.87, 18.24], [-13.8, -8.09, 18.38], [-12.73, -3.27, 18.54], [-12.53, -0.76, 19.31], [-9.07, -7.16, 19.31], [-7.63, -5.14, 19.31], [-11.43, -11.35, 19.61], [-10.35, -3.66, 19.64], [-13.8, -3.72, 19.68], [-10.35, -10.12, 19.68], [-13.8, -10.19, 19.72], [-7.98, -2.49, 19.76], [-11.08, -8.71, 20.05], [-12.53, -6.68, 20.06], [-9.07, -0.28, 20.06], [-9.28, -10.57, 20.83], [-10.35, -5.75, 20.98], [-13.08, -3.98, 21.12], [-11.08, -1.6, 21.15], [-13.82, -12.54, 21.07], [-8.03, -7.91, 21.59], [-11.62, -11.72, 22.19], [-8.16, -5.32, 22.19], [-12.93, -9.58, 22.22], [-9.28, -3.11, 22.52], [-10.48, -8.21, 22.54], [-10.31, -1.85, 22.6], [-13.75, -8.26, 22.71], [-13.91, -1.84, 22.65], [-12.81, -6.92, 22.72], [-9.53, -0.44, 22.87], [-11.62, -4.75, 22.98], [-8.13, -11.19, 22.92], [-11.29, -2.24, 23.87], [-10.38, -10.57, 24.17], [-7.35, -8.66, 24.17], [-9.74, -6.18, 23.72], [-13.81, -4.31, 24.52], [-13.23, -12.46, 23.69], [-12.4, -10.08, 25.41], [-8.98, -3.63, 25.16], [-7.59, -1.4, 25.19], [-11.16, -7.85, 25.22], [-3.04, -0.01, 25.52], [-13.68, -12.78, 25.22], [-10.21, -6.5, 25.26], [-13.38, -6.43, 25.62], [-7.75, -11.46, 25.54], [-11.09, -5.15, 25.6], [-12.4, -2.83, 26.05], [-9.05, -9.28, 25.79], [-8.85, -6.8, 26.06], [-9.86, -2.32, 27.07], [-19.16, -12.64, 26.09], [-15.79, -5.43, 7.15], [-6.86, -2.6, 7.06], [-19.27, -10.86, 7.25], [-5.66, -8.3, 7.79], [-2.03, -1.84, 7.55], [-14.68, -12.39, 7.84], [-4.51, -6.13, 7.81], [-16.98, -11.11, 8.26], [-6.83, -11.08, 8.13], [-3.29, -5.01, 8.02], [-6.64, -4.65, 7.92], [-14.68, -9.72, 8.05], [-3.87, -3.48, 8.03], [-5.57, -1.18, 8.22], [-15.87, -7.59, 8.53], [-16.59, -5.34, 9.56], [-3.47, -0.41, 9.23], [-6.3, -11.32, 9.67], [-17.89, -8.98, 9.47], [-6.9, -7.27, 9.58], [-15.05, -2.52, 9.86], [-4.75, -6.34, 10.59], [-8.16, -0.02, 10.58], [-6.17, -4.28, 10.53], [-16.24, -10.59, 10.8], [-3.54, -2.97, 10.75], [-17.25, -9.31, 10.96], [-6.97, -2.9, 10.91], [-6.96, -9.37, 11.06], [-5.92, -1.64, 10.88], [-16.46, -7.95, 11.36], [-18.57, -12.31, 11.32], [-15.11, -5.8, 11.36], [-18.33, -9.75, 12.11], [-3.45, -4.93, 12.26], [-14.53, -3.16, 12.4], [-2.73, -0.78, 12.43], [-6.9, -11.81, 12.57], [-5.83, -6.99, 12.72], [-5.62, -4.48, 13.49], [-15.98, -10.88, 13.49], [-14.53, -8.86, 13.5], [-4.53, -2.27, 13.79], [-17.26, -7.38, 13.83], [-6.9, -7.44, 13.87], [-3.45, -1.04, 13.87], [-6.9, -1.1, 13.91], [-14.88, -6.21, 13.94], [-17.98, -12.43, 14.24], [-5.62, -10.4, 14.24], [-2.17, -4.0, 14.24], [-2.38, -1.48, 15.01], [-17.26, -9.47, 15.17], [-6.18, -7.7, 15.31], [-4.18, -5.32, 15.33], [-6.9, -3.55, 15.47], [-14.88, -11.54, 15.63], [-4.73, -2.62, 16.4], [-15.08, -9.02, 16.4], [-6.18, -0.6, 16.4], [-16.18, -6.81, 16.7], [-17.26, -11.92, 16.73], [-3.45, -5.58, 16.77], [-6.9, -11.98, 16.77], [-6.9, -5.64, 16.82], [-5.83, -10.76, 16.85], [-2.73, -4.16, 17.15], [-4.73, -8.54, 17.15], [-1.28, -2.14, 17.15], [-4.53, -6.03, 17.92], [-3.45, -1.21, 18.08], [-14.53, -12.24, 18.22], [-16.53, -9.87, 18.24], [-6.9, -8.09, 18.38], [-5.83, -3.27, 18.54], [-5.62, -0.76, 19.31], [-15.98, -7.16, 19.31], [-14.53, -5.14, 19.31], [-18.33, -11.35, 19.61], [-3.45, -3.66, 19.64], [-6.9, -3.72, 19.68], [-17.26, -10.12, 19.68], [-6.9, -10.19, 19.72], [-14.88, -2.49, 19.76], [-17.98, -8.71, 20.05], [-5.62, -6.68, 20.06], [-2.17, -0.28, 20.06], [-16.18, -10.57, 20.83], [-3.45, -5.75, 20.98], [-6.18, -3.98, 21.12], [-4.18, -1.6, 21.15], [-6.92, -12.56, 21.1], [-14.94, -7.92, 21.64], [-18.55, -11.75, 22.19], [-15.11, -5.33, 22.27], [-6.05, -9.62, 22.15], [-2.41, -3.14, 22.54], [-17.38, -8.28, 22.54], [-3.43, -1.87, 22.6], [-6.85, -8.29, 22.66], [-6.94, -1.79, 22.56], [-5.88, -6.97, 22.69], [-2.59, -0.49, 22.91], [-4.68, -4.75, 22.95], [-15.06, -11.14, 22.93], [-4.51, -2.21, 23.76], [-17.27, -10.5, 24.19], [-14.25, -8.61, 24.24], [-16.71, -6.31, 23.69], [-6.92, -4.37, 24.32], [-20.12, -12.57, 23.73], [-5.47, -10.04, 25.44], [-2.03, -3.67, 25.66], [-14.46, -1.38, 25.41], [-4.28, -7.81, 25.38], [-9.93, -0.06, 25.5], [-20.56, -12.76, 25.3], [-17.16, -6.45, 25.25], [-6.52, -6.45, 25.47], [-14.69, -11.52, 25.55], [-4.24, -5.08, 25.49], [-5.61, -2.83, 25.83], [-15.92, -9.24, 25.92], [-15.8, -6.54, 26.1], [-3.58, -2.0, 27.04], [-12.3, -12.77, 26.02], [-5.22, -8.74, 37.74], [-17.96, -10.32, 36.17], [-5.22, -8.74, 34.61], [-17.07, -8.45, 31.65], [-17.79, -10.24, 30.11], [-17.09, -8.45, 28.55], [-13.58, -8.06, 37.74], [-12.51, -9.64, 36.17], [-13.58, -8.06, 34.61], [-11.63, -7.85, 31.68], [-12.32, -9.57, 30.03], [-11.62, -7.74, 28.52], [-16.48, -6.71, 37.74], [-15.42, -8.29, 36.17], [-16.48, -6.72, 34.61], [-14.55, -6.47, 31.71], [-15.23, -8.22, 30.1], [-14.48, -6.42, 28.6], [-8.13, -7.39, 37.74], [-7.06, -8.97, 36.17], [-8.13, -7.39, 34.61], [-6.17, -7.1, 31.67], [-6.87, -8.89, 30.15], [-6.19, -7.12, 28.52], [-11.03, -6.04, 37.74], [-9.97, -7.62, 36.17], [-11.03, -6.04, 34.61], [-9.07, -5.77, 31.73], [-9.8, -7.52, 30.14], [-9.11, -5.71, 28.6], [-13.94, -4.69, 37.74], [-12.88, -6.27, 36.17], [-13.94, -4.69, 34.61], [-11.99, -4.43, 31.76], [-12.67, -6.22, 30.19], [-12.02, -4.42, 28.63], [-5.58, -5.37, 37.74], [-4.52, -6.95, 36.17], [-5.58, -5.37, 34.61], [-3.66, -5.09, 31.68], [-4.33, -6.86, 30.1], [-3.59, -5.1, 28.54], [-8.49, -4.02, 37.74], [-7.43, -5.6, 36.17], [-8.49, -4.02, 34.61], [-6.56, -3.71, 31.61], [-7.26, -5.54, 30.12], [-6.57, -3.78, 28.46], [-11.4, -2.67, 37.74], [-10.33, -4.25, 36.17], [-11.4, -2.67, 34.61], [-9.42, -2.36, 31.58], [-10.18, -4.23, 30.17], [-9.58, -2.37, 28.64], [-14.3, -1.32, 37.74], [-13.24, -2.9, 36.17], [-14.3, -1.32, 34.61], [-12.35, -1.01, 31.74], [-13.05, -2.83, 30.23], [-12.38, -1.09, 28.63], [-3.04, -3.34, 37.74], [-15.78, -4.92, 36.17], [-3.04, -3.34, 34.61], [-14.92, -3.08, 31.72], [-15.59, -4.88, 30.16], [-14.84, -3.09, 28.57], [-5.95, -2.0, 37.74], [-4.88, -3.58, 36.17], [-5.95, -2.0, 34.61], [-4.04, -1.7, 31.52], [-4.71, -3.58, 30.08], [-3.88, -1.81, 28.6], [-8.85, -0.65, 37.74], [-7.79, -2.23, 36.17], [-8.85, -0.65, 34.61], [-6.88, -0.35, 31.56], [-7.58, -2.13, 30.01], [-6.94, -0.38, 28.43], [-18.66, -12.11, 37.74], [-10.7, -0.88, 36.17], [-18.66, -12.11, 34.61], [-16.66, -11.78, 31.63], [-10.56, -0.74, 30.14], [-16.76, -11.81, 28.47], [-10.31, -12.78, 37.74], [-2.34, -1.55, 36.17], [-10.31, -12.78, 34.61], [-8.36, -12.48, 31.69], [-2.08, -1.48, 30.15], [-8.36, -12.53, 28.54], [-13.21, -11.43, 37.74], [-5.25, -0.21, 36.17], [-13.21, -11.43, 34.61], [-11.3, -11.18, 31.56], [-5.08, -0.1, 29.94], [-11.2, -11.1, 28.4], [-16.12, -10.08, 37.74], [-15.06, -11.66, 36.17], [-16.12, -10.09, 34.61], [-14.16, -9.83, 31.58], [-14.86, -11.6, 30.0], [-14.16, -9.76, 28.43], [-7.76, -10.76, 37.74], [-6.7, -12.34, 36.17], [-7.76, -10.76, 34.61], [-5.8, -10.48, 31.68], [-20.33, -12.27, 30.12], [-5.84, -10.46, 28.54], [-10.67, -9.41, 37.74], [-9.61, -10.99, 36.17], [-10.67, -9.41, 34.61], [-8.73, -9.14, 31.68], [-9.41, -10.94, 30.1], [-8.7, -9.11, 28.62]], "relaxed_positions_A": [[-8.89, -5.43, 7.15], [-13.77, -2.6, 7.06], [-12.37, -10.86, 7.25], [-12.56, -8.3, 7.79], [-8.93, -1.84, 7.55], [-7.77, -12.39, 7.84], [-11.41, -6.13, 7.81], [-10.07, -11.11, 8.26], [-13.73, -11.08, 8.13], [-10.2, -5.01, 8.02], [-13.54, -4.65, 7.92], [-7.77, -9.72, 8.05], [-10.77, -3.48, 8.03], [-12.47, -1.18, 8.22], [-8.97, -7.59, 8.53], [-9.69, -5.34, 9.56], [-10.37, -0.41, 9.23], [-13.21, -11.32, 9.67], [-10.99, -8.98, 9.47], [-13.8, -7.27, 9.58], [-8.15, -2.52, 9.86], [-11.66, -6.34, 10.59], [-1.26, -0.02, 10.58], [-13.07, -4.28, 10.53], [-9.34, -10.59, 10.8], [-10.44, -2.97, 10.75], [-10.35, -9.31, 10.96], [-13.87, -2.9, 10.91], [-13.86, -9.37, 11.06], [-12.82, -1.64, 10.88], [-9.55, -7.95, 11.36], [-11.67, -12.31, 11.32], [-8.2, -5.8, 11.36], [-11.43, -9.75, 12.11], [-10.35, -4.93, 12.26], [-7.63, -3.16, 12.4], [-9.63, -0.78, 12.43], [-13.8, -11.81, 12.57], [-12.73, -6.99, 12.72], [-12.53, -4.48, 13.49], [-9.07, -10.88, 13.49], [-7.63, -8.86, 13.5], [-11.43, -2.27, 13.79], [-10.35, -7.38, 13.83], [-13.8, -7.44, 13.87], [-10.35, -1.04, 13.87], [-13.8, -1.1, 13.91], [-7.98, -6.21, 13.94], [-11.08, -12.43, 14.24], [-12.53, -10.4, 14.24], [-9.07, -4.0, 14.24], [-9.28, -1.48, 15.01], [-10.35, -9.47, 15.17], [-13.08, -7.7, 15.31], [-11.08, -5.32, 15.33], [-13.8, -3.55, 15.47], [-7.98, -11.54, 15.63], [-11.63, -2.62, 16.4], [-8.18, -9.02, 16.4], [-13.08, -0.6, 16.4], [-9.28, -6.81, 16.7], [-10.35, -11.92, 16.73], [-10.35, -5.58, 16.77], [-13.8, -11.98, 16.77], [-13.8, -5.64, 16.82], [-12.73, -10.76, 16.85], [-9.63, -4.16, 17.15], [-11.63, -8.54, 17.15], [-8.18, -2.14, 17.15], [-11.43, -6.03, 17.92], [-10.35, -1.21, 18.08], [-7.63, -12.24, 18.22], [-9.63, -9.87, 18.24], [-13.8, -8.09, 18.38], [-12.73, -3.27, 18.54], [-12.53, -0.76, 19.31], [-9.07, -7.16, 19.31], [-7.63, -5.14, 19.31], [-11.43, -11.35, 19.61], [-10.35, -3.66, 19.64], [-13.8, -3.72, 19.68], [-10.35, -10.12, 19.68], [-13.8, -10.19, 19.72], [-7.98, -2.49, 19.76], [-11.08, -8.71, 20.05], [-12.53, -6.68, 20.06], [-9.07, -0.28, 20.06], [-9.28, -10.57, 20.83], [-10.35, -5.75, 20.98], [-13.08, -3.98, 21.12], [-11.08, -1.6, 21.15], [-13.81, -12.53, 21.09], [-8.01, -7.92, 21.57], [-11.61, -11.73, 22.16], [-8.16, -5.32, 22.16], [-12.9, -9.58, 22.27], [-9.28, -3.12, 22.52], [-10.47, -8.2, 22.52], [-10.31, -1.85, 22.59], [-13.75, -8.26, 22.71], [-13.89, -1.81, 22.62], [-12.82, -6.91, 22.75], [-9.5, -0.46, 22.86], [-11.61, -4.75, 22.96], [-8.13, -11.19, 22.91], [-11.27, -2.22, 23.88], [-10.38, -10.6, 24.16], [-7.41, -8.67, 24.16], [-9.72, -6.18, 23.73], [-13.81, -4.3, 24.49], [-13.19, -12.43, 23.74], [-12.42, -10.1, 25.29], [-8.99, -3.61, 25.13], [-7.6, -1.41, 25.18], [-11.17, -7.86, 25.22], [-3.09, -0.04, 25.42], [-13.69, -12.79, 25.25], [-10.22, -6.5, 25.27], [-13.42, -6.46, 25.53], [-7.78, -11.49, 25.55], [-11.1, -5.16, 25.61], [-12.42, -2.87, 26.0], [-9.08, -9.3, 25.8], [-8.87, -6.81, 26.09], [-9.81, -2.35, 27.16], [-19.18, -12.66, 26.12], [-15.79, -5.43, 7.15], [-6.86, -2.6, 7.06], [-19.27, -10.86, 7.25], [-5.66, -8.3, 7.79], [-2.03, -1.84, 7.55], [-14.68, -12.39, 7.84], [-4.51, -6.13, 7.81], [-16.98, -11.11, 8.26], [-6.83, -11.08, 8.13], [-3.29, -5.01, 8.02], [-6.64, -4.65, 7.92], [-14.68, -9.72, 8.05], [-3.87, -3.48, 8.03], [-5.57, -1.18, 8.22], [-15.87, -7.59, 8.53], [-16.59, -5.34, 9.56], [-3.47, -0.41, 9.23], [-6.3, -11.32, 9.67], [-17.89, -8.98, 9.47], [-6.9, -7.27, 9.58], [-15.05, -2.52, 9.86], [-4.75, -6.34, 10.59], [-8.16, -0.02, 10.58], [-6.17, -4.28, 10.53], [-16.24, -10.59, 10.8], [-3.54, -2.97, 10.75], [-17.25, -9.31, 10.96], [-6.97, -2.9, 10.91], [-6.96, -9.37, 11.06], [-5.92, -1.64, 10.88], [-16.46, -7.95, 11.36], [-18.57, -12.31, 11.32], [-15.11, -5.8, 11.36], [-18.33, -9.75, 12.11], [-3.45, -4.93, 12.26], [-14.53, -3.16, 12.4], [-2.73, -0.78, 12.43], [-6.9, -11.81, 12.57], [-5.83, -6.99, 12.72], [-5.62, -4.48, 13.49], [-15.98, -10.88, 13.49], [-14.53, -8.86, 13.5], [-4.53, -2.27, 13.79], [-17.26, -7.38, 13.83], [-6.9, -7.44, 13.87], [-3.45, -1.04, 13.87], [-6.9, -1.1, 13.91], [-14.88, -6.21, 13.94], [-17.98, -12.43, 14.24], [-5.62, -10.4, 14.24], [-2.17, -4.0, 14.24], [-2.38, -1.48, 15.01], [-17.26, -9.47, 15.17], [-6.18, -7.7, 15.31], [-4.18, -5.32, 15.33], [-6.9, -3.55, 15.47], [-14.88, -11.54, 15.63], [-4.73, -2.62, 16.4], [-15.08, -9.02, 16.4], [-6.18, -0.6, 16.4], [-16.18, -6.81, 16.7], [-17.26, -11.92, 16.73], [-3.45, -5.58, 16.77], [-6.9, -11.98, 16.77], [-6.9, -5.64, 16.82], [-5.83, -10.76, 16.85], [-2.73, -4.16, 17.15], [-4.73, -8.54, 17.15], [-1.28, -2.14, 17.15], [-4.53, -6.03, 17.92], [-3.45, -1.21, 18.08], [-14.53, -12.24, 18.22], [-16.53, -9.87, 18.24], [-6.9, -8.09, 18.38], [-5.83, -3.27, 18.54], [-5.62, -0.76, 19.31], [-15.98, -7.16, 19.31], [-14.53, -5.14, 19.31], [-18.33, -11.35, 19.61], [-3.45, -3.66, 19.64], [-6.9, -3.72, 19.68], [-17.26, -10.12, 19.68], [-6.9, -10.19, 19.72], [-14.88, -2.49, 19.76], [-17.98, -8.71, 20.05], [-5.62, -6.68, 20.06], [-2.17, -0.28, 20.06], [-16.18, -10.57, 20.83], [-3.45, -5.75, 20.98], [-6.18, -3.98, 21.12], [-4.18, -1.6, 21.15], [-6.91, -12.56, 21.11], [-14.92, -7.93, 21.61], [-18.53, -11.75, 22.17], [-15.1, -5.33, 22.23], [-6.01, -9.62, 22.2], [-2.41, -3.15, 22.56], [-17.37, -8.25, 22.53], [-3.41, -1.87, 22.59], [-6.85, -8.29, 22.66], [-6.94, -1.78, 22.56], [-5.9, -6.96, 22.73], [-2.57, -0.5, 22.88], [-4.68, -4.75, 22.93], [-15.05, -11.15, 22.91], [-4.46, -2.17, 23.8], [-17.26, -10.54, 24.19], [-14.3, -8.62, 24.23], [-16.68, -6.27, 23.72], [-6.93, -4.34, 24.31], [-20.09, -12.53, 23.76], [-5.5, -10.07, 25.33], [-2.05, -3.63, 25.5], [-14.46, -1.4, 25.38], [-4.28, -7.82, 25.34], [-9.97, -0.05, 25.43], [-20.57, -12.77, 25.31], [-17.17, -6.45, 25.27], [-6.55, -6.47, 25.4], [-14.71, -11.53, 25.57], [-4.26, -5.09, 25.51], [-5.61, -2.84, 25.83], [-15.96, -9.26, 25.91], [-15.81, -6.58, 26.12], [-3.57, -2.01, 27.09], [-12.32, -12.8, 26.09], [-5.18, -8.72, 37.8], [-17.93, -10.3, 36.23], [-5.19, -8.72, 34.67], [-17.05, -8.44, 31.67], [-17.8, -10.25, 30.14], [-17.07, -8.43, 28.61], [-13.54, -8.05, 37.8], [-12.48, -9.63, 36.23], [-13.54, -8.05, 34.67], [-11.62, -7.86, 31.75], [-12.34, -9.58, 30.09], [-11.6, -7.74, 28.58], [-16.45, -6.7, 37.8], [-15.38, -8.28, 36.23], [-16.45, -6.7, 34.67], [-14.54, -6.46, 31.74], [-15.19, -8.24, 30.14], [-14.47, -6.41, 28.64], [-8.09, -7.37, 37.8], [-7.03, -8.95, 36.23], [-8.09, -7.37, 34.67], [-6.16, -7.1, 31.75], [-6.84, -8.86, 30.19], [-6.19, -7.11, 28.55], [-11.0, -6.03, 37.8], [-9.93, -7.61, 36.23], [-11.0, -6.03, 34.67], [-9.03, -5.76, 31.79], [-9.81, -7.5, 30.21], [-9.08, -5.72, 28.65], [-13.9, -4.68, 37.8], [-12.84, -6.26, 36.23], [-13.9, -4.68, 34.67], [-12.01, -4.41, 31.81], [-12.64, -6.23, 30.24], [-12.01, -4.41, 28.67], [-5.55, -5.35, 37.8], [-4.48, -6.93, 36.23], [-5.55, -5.35, 34.67], [-3.63, -5.08, 31.72], [-4.38, -6.85, 30.15], [-3.57, -5.1, 28.58], [-8.45, -4.0, 37.8], [-7.39, -5.58, 36.23], [-8.45, -4.0, 34.67], [-6.56, -3.71, 31.69], [-7.22, -5.54, 30.18], [-6.58, -3.79, 28.5], [-11.36, -2.66, 37.8], [-10.3, -4.24, 36.23], [-11.36, -2.66, 34.67], [-9.44, -2.35, 31.57], [-10.18, -4.29, 30.24], [-9.57, -2.37, 28.71], [-14.27, -1.31, 37.8], [-13.2, -2.89, 36.23], [-14.27, -1.31, 34.67], [-12.34, -1.02, 31.8], [-13.06, -2.79, 30.26], [-12.37, -1.08, 28.63], [-3.0, -3.33, 37.8], [-15.75, -4.91, 36.23], [-3.01, -3.33, 34.67], [-14.91, -3.09, 31.78], [-15.58, -4.85, 30.19], [-14.83, -3.09, 28.58], [-5.91, -1.98, 37.8], [-4.85, -3.56, 36.23], [-5.91, -1.98, 34.67], [-4.01, -1.69, 31.51], [-4.75, -3.6, 30.11], [-3.87, -1.8, 28.63], [-8.82, -0.63, 37.8], [-7.75, -2.21, 36.23], [-8.82, -0.63, 34.67], [-6.89, -0.35, 31.63], [-7.52, -2.14, 30.08], [-6.95, -0.39, 28.47], [-18.63, -12.09, 37.8], [-10.66, -0.86, 36.23], [-18.63, -12.09, 34.67], [-16.64, -11.76, 31.67], [-10.59, -0.68, 30.18], [-16.72, -11.79, 28.52], [-10.27, -12.77, 37.8], [-2.3, -1.54, 36.23], [-10.27, -12.77, 34.67], [-8.35, -12.48, 31.72], [-2.02, -1.5, 30.18], [-8.34, -12.51, 28.59], [-13.18, -11.42, 37.8], [-5.21, -0.19, 36.23], [-13.18, -11.42, 34.67], [-11.27, -11.18, 31.62], [-5.12, -0.08, 30.0], [-11.19, -11.11, 28.48], [-16.08, -10.07, 37.8], [-15.02, -11.65, 36.23], [-16.08, -10.07, 34.67], [-14.14, -9.83, 31.66], [-14.82, -11.56, 30.06], [-14.14, -9.77, 28.46], [-7.73, -10.74, 37.8], [-6.66, -12.32, 36.23], [-7.73, -10.74, 34.67], [-5.81, -10.48, 31.72], [-20.29, -12.28, 30.17], [-5.85, -10.46, 28.57], [-10.63, -9.4, 37.8], [-9.57, -10.98, 36.23], [-10.63, -9.4, 34.67], [-8.71, -9.13, 31.72], [-9.4, -10.91, 30.17], [-8.7, -9.08, 28.67]], "largest_force_eV_per_A": 0.072}, "notes_on_the_results": {"warnings": ["Sr₃SiO₅'s bare levels, and so the dipole, are those of its partly filled plane, and may be far from a real surface's. So may the line-up, where the crystals hardly bond.", "The joined cell has rearranged, moving an atom of O in Sr₃SiO₅ by 1.2 Å, and another search could end elsewhere.", "Alone, the slab of Sr₃SiO₅ has rearranged, moving an atom of O by 1.3 Å, much as in the joined cell. Its bare levels are that slab's, and the work is measured against it."]}, "run_times": ["structure search with the learned potential PET-MAD and D3 (366 atoms): 1,383 s on 16 vCPUs (AMD EPYC).", "r²SCAN+rVV10 potentials and edges of a bulk crystal in our DFT code (36 atoms): 10 s on 16 vCPUs (AMD EPYC).", "HSE06 band edges of a bulk crystal in our DFT code (36 atoms): 8 s on 60 vCPUs (AMD EPYC).", "r²SCAN+rVV10 relaxation of a slab in our DFT code, 2 runs (366 atoms): 1,091 to 1,796 s each on 60 vCPUs (AMD EPYC, Intel Xeon).", "r²SCAN+rVV10 single point of a slab in our DFT code, 2 runs (366 atoms): 569 to 809 s each on 60 vCPUs (AMD EPYC, Intel Xeon).", "r²SCAN+rVV10 relaxation of a slab in our DFT code, 3 runs (114 to 252 atoms): 83 to 674 s each on 16 vCPUs (AMD EPYC).", "r²SCAN+rVV10 single point of a slab in our DFT code, 3 runs (114 to 252 atoms): 102 to 545 s each on 16 vCPUs (AMD EPYC, Intel Xeon)."]}